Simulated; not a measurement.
{"material": "I4/mmm CaO₂(001) on F-43m CdS(110)", "family": "junctions of semiconductors and insulators", "design": {"substrate": "CdS F-43m", "film": "CaO2", "fit": 1}, "method": "One abrupt interface between two stoichiometric slabs in vacuum, at 0 K, with the film strained to the substrate. Indices are on the axes of each space group's standard setting. Each crystal was relaxed beforehand in r²SCAN+rVV10 in VASP. The learned potential PET-MAD ranked its faces and endings, and with D3 chose the arrangement, and but for magnetic metals and some other magnets set the film's thinning and inner displacements and each slab's far face, which DFT holds as they are. r²SCAN+rVV10 in our DFT code (PAW, 480 eV, dipole correction) relaxed up to 6 Å on each side of the interface, and the same atoms of each slab alone, for up to three pairs of endings. The values are those of the pair with the highest work of separation less the cost of its two cuts, which is the potential's less what the bare slabs gain in DFT. Band edges are those of the unstrained bulk crystals in HSE06, plus any spin–orbit shift from r²SCAN in VASP, lined up by the atoms' potentials in each slab's middle, and followed to the interface along any field there.", "check_against_measurements": {"summary": "The valence offsets were compared with published measurements on 103 pairs, whatever face was measured, and the conduction offsets on 40, many of them derived from measured gaps. They were 0.91 and 0.93 eV off (root mean square). Half of the valence offsets were within 0.38 eV, but 19 missed by over 1 eV, and the worst by 3.9 eV. Sorted afterwards, those with a face that is said to be made neutral by a partly filled plane, or with a warning of a field, did no better than predicting no change, and those with a gap of over 6 eV were about 1.2 eV off. The work and the dipole are unchecked. About a fifth of the library was added after this comparison: most of its magnets, ordered alloys and semimetals, every crystal of over 24 atoms, and those with Pr, Nd or a noble gas.", "properties": {"valence offset": {"bar": "missed, with a mean error in a change of 0.92 eV, against a bar of 0.35 and 1.76 for predicting no change", "least_change_taken_as_resolved": "0.95 eV"}, "conduction offset": {"bar": "missed, with a mean error in a change of 0.70 eV, against a bar of 0.35 and 1.42 for predicting no change", "least_change_taken_as_resolved": "0.95 eV"}}}, "known_limit": "Our DFT code often warns that a k-mesh, which is shifted off Γ, lacks the crystal's symmetry. For 107 bulk crystals with that warning, the HSE06 gaps were within 0.1 eV of VASP's. Its effect on the slabs is untested.", "warnings": ["Nothing tests how far the two crystals would react in time, or whether this interface could be grown. Other faces, endings or oxygen contents can give very different values."], "substrate": {"formula": "CdS", "space_group": "F-43m", "lattice_lengths_A": [5.862, 5.862, 5.862], "face": "(110)", "cells_in_the_ending": 1, "outer_planes_before_relaxing": "CdS, CdS at 2.1 Å", "on_the_relaxed_bare_face": "each element's outermost atom lies at a depth of 0.0 Å for S and 0.7 Å for Cd", "hse06_gap_eV": 2.11, "r2scan_rvv10_gap_without_spin_orbit_coupling_eV": 1.5, "spin_orbit_coupling_included": true, "bare_ionisation_energy_eV": 6.7, "bare_electron_affinity_eV": 4.59}, "film": {"formula": "CaO2", "space_group": "I4/mmm", "lattice_lengths_A": [3.273, 3.273, 6.634], "face": "(001)", "cells_in_the_ending": 1, "outer_planes_before_relaxing": "O, Ca at 0.8 Å, O at 1.5 Å", "on_the_relaxed_bare_face": "each element's outermost atom lies at a depth of 0.0 Å for O and 0.8 Å for Ca", "note": "The lattice lengths are the unstrained crystal's, and the bare levels the strained film's.", "hse06_gap_eV": 5.11, "r2scan_rvv10_gap_without_spin_orbit_coupling_eV": 3.51, "spin_orbit_coupling_included": false, "bare_ionisation_energy_eV": 6.48, "bare_electron_affinity_eV": 1.37}, "fit": "9 cells of CaO₂(001) on 4 of CdS(110), with [130] along [1-1-1], in 97.2 Å² and 250 atoms; the film is strained by +3.4% and −2.5% in the plane and −0.4% along its normal", "values": {"valence_offset_eV": -0.27, "conduction_offset_eV": 2.73, "work_of_separation_J_per_m2": 0.38, "shortest_distance_across_A": 2.42, "interface_dipole_eV": -0.49, "alignment": "straddling (type I), with the lower conduction edge in CdS and the higher valence edge in CdS"}, "standard_errors": {}, "definitions": {"valence_offset_eV": "The film's valence edge less the substrate's.", "conduction_offset_eV": "The film's conduction edge less the substrate's.", "work_of_separation_J_per_m2": "The energy to part the interface into two relaxed slabs, with the film still strained.", "shortest_distance_across_A": "The shortest distance between an atom of the substrate and one of the film.", "interface_dipole_eV": "How far joining raises the film's levels against the substrate's, from where a common vacuum level puts them."}, "search": ["the learned potential PET-MAD, with D3's dispersion, relaxed 32 placings, and has a work of separation of 0.38 J/m² for this one", "CdS ends, before relaxing and in one cell of its face, in CdS, CdS at 2.1 Å", "CaO₂ ends, before relaxing and in one cell of its face, in O, Ca at 0.8 Å, O at 1.5 Å"], "other_endings": [], "bonding": "shortest distance across 2.42 Å (O–Cd, the film's atom first); contacts within 1.17 times their covalent radii and 0.7 Å of both atoms' shortest: O–Cd 1.0 per nm² at 2.42 Å, Ca–S 3.1 per nm² at 2.86–3.09 Å", "structure": {"cell_A": [[8.29, 5.862, 0.0], [-8.29, 5.862, 0.0], [0.0, 0.0, 56.0]], "symbols": "Cd S Cd S Cd S Cd S Cd S Cd S Cd S Cd S Cd S Cd S Cd S Cd S Cd S Cd S Cd S Cd S Cd S Cd S Cd S Cd S Cd S Cd S Cd S Cd S Cd S Cd S Cd S Cd S Cd S Cd S Cd S Cd S Cd S Cd S Cd S Cd S Cd S Cd S Cd S Cd S Cd S Cd S Cd S Cd S O Ca O O Ca O O Ca O O Ca O O Ca O O Ca O O Ca O O Ca O O Ca O O Ca O O Ca O O Ca O O Ca O O Ca O O Ca O O Ca O O Ca O O Ca O O Ca O O Ca O O Ca O O Ca O O Ca O O Ca O O Ca O O Ca O O Ca O O Ca O O Ca O O Ca O O Ca O O Ca O O Ca O O Ca O O Ca O O Ca O O Ca O O Ca O O Ca O O Ca O O Ca O O Ca O O Ca O O Ca O O Ca O O Ca O O Ca O O Ca O O Ca O O Ca O O Ca O O Ca O O Ca O O Ca O", "substrate_atoms": 88, "positions_from_the_learned_potential_A": [[-4.14, 6.3, 7.96], [-2.06, 7.45, 7.32], [-2.07, 8.83, 9.41], [4.15, 4.42, 9.58], [-4.14, 5.91, 11.65], [-2.07, 7.37, 11.55], [-2.07, 8.79, 13.66], [4.15, 4.4, 13.66], [-4.15, 5.86, 15.73], [-2.07, 7.33, 15.73], [-2.07, 8.79, 17.8], [4.15, 4.4, 17.8], [-4.15, 5.86, 19.88], [-2.07, 7.33, 19.88], [-2.07, 8.79, 21.95], [4.15, 4.4, 21.95], [-4.16, 5.87, 23.99], [-2.08, 7.33, 24.02], [-2.06, 8.82, 26.07], [4.16, 4.41, 26.02], [-4.12, 6.25, 27.75], [-2.07, 7.52, 28.21], [0.01, 0.44, 7.96], [2.08, 1.59, 7.32], [2.08, 2.96, 9.41], [0.01, 4.42, 9.58], [0.0, 0.05, 11.65], [2.08, 1.51, 11.55], [2.07, 2.93, 13.66], [-0.0, 4.4, 13.66], [0.0, 0.0, 15.73], [2.07, 1.47, 15.73], [2.07, 2.93, 17.8], [-0.0, 4.4, 17.8], [0.0, 0.0, 19.88], [2.07, 1.47, 19.88], [2.07, 2.93, 21.95], [-0.0, 4.4, 21.95], [0.0, 0.04, 23.96], [2.07, 1.5, 24.03], [2.06, 3.02, 26.08], [-0.03, 4.44, 26.11], [0.04, 0.35, 27.68], [2.08, 1.62, 28.15], [0.01, 6.3, 7.96], [2.08, 7.45, 7.32], [2.08, 8.83, 9.41], [0.01, 10.28, 9.58], [0.0, 5.91, 11.65], [2.08, 7.37, 11.55], [2.07, 8.79, 13.66], [-0.0, 10.26, 13.66], [0.0, 5.86, 15.73], [2.07, 7.33, 15.73], [2.07, 8.79, 17.8], [-0.0, 10.26, 17.8], [0.0, 5.86, 19.88], [2.07, 7.33, 19.88], [2.07, 8.79, 21.95], [-0.0, 10.26, 21.95], [-0.0, 5.88, 24.0], [2.07, 7.35, 24.03], [2.06, 8.76, 26.16], [0.03, 10.26, 26.02], [-0.04, 6.16, 27.92], [2.06, 7.4, 28.25], [4.15, 6.3, 7.96], [-2.06, 1.59, 7.32], [-2.07, 2.96, 9.41], [-4.14, 4.42, 9.58], [4.15, 5.91, 11.65], [-2.07, 1.51, 11.55], [-2.07, 2.93, 13.66], [-4.15, 4.4, 13.66], [4.15, 5.86, 15.73], [-2.07, 1.47, 15.73], [-2.07, 2.93, 17.8], [-4.15, 4.4, 17.8], [4.15, 5.86, 19.88], [-2.07, 1.47, 19.88], [-2.07, 2.93, 21.95], [-4.15, 4.4, 21.95], [4.15, 5.91, 23.96], [-2.07, 1.51, 24.05], [-2.09, 2.97, 26.14], [-4.17, 4.41, 26.1], [4.11, 6.18, 27.76], [-2.06, 1.5, 28.17], [4.41, 4.69, 48.68], [2.1, 4.37, 47.86], [4.41, 4.7, 47.18], [2.09, 4.38, 45.34], [4.4, 4.7, 44.58], [2.11, 4.37, 43.85], [4.41, 4.7, 42.05], [2.11, 4.37, 41.3], [4.41, 4.7, 40.54], [2.11, 4.37, 38.74], [4.41, 4.7, 37.99], [2.11, 4.37, 37.24], [4.41, 4.7, 35.44], [2.15, 4.38, 34.74], [4.42, 4.82, 33.96], [2.06, 4.28, 32.0], [4.55, 4.59, 31.63], [2.44, 4.42, 30.55], [2.56, 2.08, 48.68], [0.26, 1.76, 47.86], [2.57, 2.09, 47.18], [0.25, 1.77, 45.34], [2.56, 2.09, 44.58], [0.27, 1.76, 43.85], [2.57, 2.09, 42.05], [0.27, 1.76, 41.3], [2.57, 2.09, 40.54], [0.27, 1.76, 38.74], [2.57, 2.09, 37.99], [0.27, 1.76, 37.24], [2.57, 2.09, 35.44], [0.3, 1.8, 34.65], [2.62, 2.13, 33.95], [-0.11, 1.78, 32.18], [2.63, 2.14, 30.99], [0.32, 1.84, 30.74], [0.72, 11.2, 48.68], [6.71, 5.02, 47.86], [0.73, 11.21, 47.18], [6.7, 5.03, 45.34], [0.72, 11.21, 44.58], [6.71, 5.02, 43.85], [0.73, 11.21, 42.05], [6.71, 5.02, 41.3], [0.73, 11.21, 40.54], [6.71, 5.02, 38.74], [0.73, 11.21, 37.99], [6.71, 5.02, 37.24], [0.73, 11.21, 35.44], [6.73, 5.05, 34.69], [-7.45, 5.38, 33.95], [-1.46, 10.46, 32.1], [-7.68, 5.46, 31.63], [6.68, 5.16, 30.71], [1.64, 6.64, 48.68], [-0.66, 6.32, 47.86], [1.65, 6.65, 47.18], [-0.67, 6.33, 45.34], [1.64, 6.65, 44.58], [-0.66, 6.32, 43.85], [1.65, 6.65, 42.05], [-0.65, 6.32, 41.3], [1.65, 6.65, 40.54], [-0.66, 6.32, 38.74], [1.65, 6.65, 37.99], [-0.66, 6.32, 37.24], [1.65, 6.65, 35.44], [-0.61, 6.38, 34.74], [1.69, 6.74, 33.94], [-0.74, 6.34, 31.9], [1.85, 6.55, 31.47], [-0.18, 6.22, 30.5], [-0.2, 4.04, 48.68], [-2.5, 3.72, 47.86], [-0.2, 4.04, 47.18], [-2.51, 3.72, 45.34], [-0.21, 4.05, 44.58], [-2.5, 3.72, 43.85], [-0.19, 4.04, 42.05], [-2.5, 3.72, 41.3], [-0.19, 4.04, 40.54], [-2.5, 3.72, 38.74], [-0.19, 4.04, 37.99], [-2.5, 3.72, 37.24], [-0.19, 4.04, 35.44], [-2.46, 3.72, 34.71], [-0.11, 4.18, 33.95], [-2.63, 3.75, 32.05], [-0.25, 4.06, 31.55], [-2.43, 3.93, 30.57], [6.25, 7.29, 48.68], [3.95, 6.97, 47.86], [6.25, 7.3, 47.18], [3.93, 6.98, 45.34], [6.24, 7.3, 44.58], [3.95, 6.98, 43.85], [6.25, 7.3, 42.05], [3.95, 6.98, 41.3], [6.25, 7.3, 40.54], [3.95, 6.97, 38.74], [6.25, 7.3, 37.99], [3.95, 6.98, 37.24], [6.25, 7.3, 35.44], [3.99, 7.05, 34.65], [-1.94, 1.48, 33.94], [4.14, 6.84, 32.1], [-2.12, 1.61, 31.05], [3.9, 7.17, 30.65], [-1.12, 8.6, 48.68], [-3.42, 8.28, 47.86], [-1.12, 8.6, 47.18], [-3.44, 8.28, 45.34], [-1.13, 8.61, 44.58], [-3.42, 8.28, 43.85], [-1.12, 8.6, 42.05], [-3.42, 8.28, 41.3], [-1.12, 8.6, 40.54], [-3.42, 8.28, 38.74], [-1.12, 8.6, 37.99], [-3.42, 8.28, 37.24], [-1.12, 8.6, 35.44], [-3.39, 8.3, 34.64], [-1.08, 8.66, 33.94], [-3.73, 8.22, 32.22], [-0.92, 8.51, 30.92], [-3.25, 8.26, 30.8], [-2.96, 5.99, 48.68], [-5.26, 5.67, 47.86], [-2.96, 6.0, 47.18], [-5.28, 5.68, 45.34], [-2.97, 6.0, 44.58], [-5.26, 5.67, 43.85], [-2.96, 6.0, 42.05], [-5.26, 5.67, 41.3], [-2.96, 6.0, 40.54], [-5.26, 5.67, 38.74], [-2.96, 6.0, 37.99], [-5.26, 5.67, 37.24], [-2.96, 6.0, 35.44], [-5.23, 5.71, 34.76], [-2.83, 6.01, 33.96], [-5.37, 5.71, 32.0], [-3.04, 6.05, 31.63], [-5.09, 5.74, 30.52], [3.48, 9.25, 48.68], [1.18, 8.93, 47.86], [3.49, 9.26, 47.18], [1.17, 8.93, 45.34], [3.48, 9.26, 44.58], [1.19, 8.93, 43.85], [3.49, 9.25, 42.05], [1.19, 8.93, 41.3], [3.49, 9.25, 40.54], [1.19, 8.93, 38.74], [3.49, 9.26, 37.99], [1.19, 8.93, 37.24], [3.49, 9.25, 35.44], [1.2, 8.97, 34.64], [-4.74, 3.49, 33.94], [1.25, 8.79, 31.98], [-4.87, 3.51, 31.26], [1.18, 9.35, 30.58]], "relaxed_positions_A": [[-4.14, 6.3, 7.96], [-2.06, 7.45, 7.32], [-2.07, 8.83, 9.41], [4.15, 4.42, 9.58], [-4.14, 5.91, 11.65], [-2.07, 7.37, 11.55], [-2.07, 8.79, 13.66], [4.15, 4.4, 13.66], [-4.15, 5.86, 15.73], [-2.07, 7.33, 15.73], [-2.07, 8.79, 17.8], [4.15, 4.4, 17.8], [-4.15, 5.86, 19.88], [-2.07, 7.33, 19.88], [-2.07, 8.79, 21.95], [4.15, 4.4, 21.95], [-4.17, 5.85, 24.03], [-2.11, 7.33, 24.01], [-2.12, 8.8, 26.08], [4.12, 4.43, 26.09], [-4.22, 6.18, 27.94], [-2.14, 7.5, 28.21], [0.01, 0.44, 7.96], [2.08, 1.59, 7.32], [2.08, 2.96, 9.41], [0.01, 4.42, 9.58], [0.0, 0.05, 11.65], [2.08, 1.51, 11.55], [2.07, 2.93, 13.66], [0.0, 4.4, 13.66], [0.0, 0.0, 15.73], [2.07, 1.47, 15.73], [2.07, 2.93, 17.8], [0.0, 4.4, 17.8], [0.0, 0.0, 19.88], [2.07, 1.47, 19.88], [2.07, 2.93, 21.95], [0.0, 4.4, 21.95], [-0.02, 0.02, 23.99], [2.06, 1.48, 24.02], [2.04, 3.01, 26.06], [-0.06, 4.43, 26.11], [-0.01, 0.3, 27.76], [2.01, 1.64, 28.15], [0.01, 6.3, 7.96], [2.08, 7.45, 7.32], [2.08, 8.83, 9.41], [0.01, 10.28, 9.58], [0.0, 5.91, 11.65], [2.08, 7.37, 11.55], [2.07, 8.79, 13.66], [0.0, 10.26, 13.66], [0.0, 5.86, 15.73], [2.07, 7.33, 15.73], [2.07, 8.79, 17.8], [0.0, 10.26, 17.8], [0.0, 5.86, 19.88], [2.07, 7.33, 19.88], [2.07, 8.79, 21.95], [0.0, 10.26, 21.95], [-0.02, 5.87, 24.02], [2.05, 7.33, 24.01], [2.04, 8.75, 26.13], [-0.02, 10.24, 26.04], [-0.11, 6.09, 28.0], [1.97, 7.42, 28.23], [4.15, 6.3, 7.96], [-2.06, 1.59, 7.32], [-2.07, 2.96, 9.41], [-4.14, 4.42, 9.58], [4.15, 5.91, 11.65], [-2.07, 1.51, 11.55], [-2.07, 2.93, 13.66], [-4.15, 4.4, 13.66], [4.15, 5.86, 15.73], [-2.07, 1.47, 15.73], [-2.07, 2.93, 17.8], [-4.15, 4.4, 17.8], [4.15, 5.86, 19.88], [-2.07, 1.47, 19.88], [-2.07, 2.93, 21.95], [-4.15, 4.4, 21.95], [4.14, 5.88, 24.0], [-2.09, 1.49, 24.03], [-2.13, 2.97, 26.12], [-4.2, 4.42, 26.14], [4.03, 6.16, 27.92], [-2.11, 1.5, 28.16], [4.42, 4.66, 48.63], [2.12, 4.34, 47.8], [4.43, 4.66, 47.12], [2.11, 4.34, 45.29], [4.42, 4.67, 44.53], [2.13, 4.34, 43.79], [4.43, 4.66, 41.99], [2.13, 4.34, 41.24], [4.43, 4.66, 40.49], [2.13, 4.34, 38.68], [4.43, 4.66, 37.93], [2.13, 4.34, 37.18], [4.43, 4.66, 35.38], [2.19, 4.35, 34.65], [4.46, 4.82, 33.91], [2.08, 4.23, 32.0], [4.59, 4.55, 31.6], [2.48, 4.4, 30.56], [2.58, 2.05, 48.63], [0.28, 1.73, 47.8], [2.59, 2.06, 47.12], [0.27, 1.74, 45.29], [2.58, 2.06, 44.53], [0.28, 1.73, 43.79], [2.59, 2.06, 41.99], [0.28, 1.73, 41.24], [2.59, 2.06, 40.49], [0.28, 1.73, 38.68], [2.59, 2.06, 37.93], [0.28, 1.73, 37.18], [2.59, 2.06, 35.38], [0.33, 1.79, 34.59], [2.64, 2.11, 33.89], [-0.1, 1.76, 32.15], [2.65, 2.1, 30.96], [0.35, 1.8, 30.72], [0.74, 11.17, 48.63], [6.73, 4.99, 47.8], [0.74, 11.18, 47.12], [6.71, 4.99, 45.29], [0.73, 11.18, 44.53], [6.73, 4.99, 43.79], [0.74, 11.18, 41.99], [6.73, 4.99, 41.24], [0.74, 11.18, 40.49], [6.73, 4.99, 38.68], [0.74, 11.18, 37.93], [6.73, 4.99, 37.18], [0.74, 11.18, 35.38], [6.76, 5.03, 34.64], [-7.41, 5.39, 33.91], [-1.43, 10.4, 32.06], [-7.68, 5.45, 31.63], [6.71, 5.14, 30.68], [1.66, 6.61, 48.63], [-0.64, 6.29, 47.8], [1.66, 6.62, 47.12], [-0.65, 6.3, 45.29], [1.65, 6.62, 44.53], [-0.64, 6.29, 43.79], [1.67, 6.62, 41.99], [-0.64, 6.29, 41.24], [1.67, 6.62, 40.49], [-0.64, 6.29, 38.68], [1.67, 6.62, 37.93], [-0.64, 6.29, 37.18], [1.67, 6.62, 35.38], [-0.59, 6.36, 34.76], [1.73, 6.73, 33.89], [-0.71, 6.3, 31.77], [1.87, 6.5, 31.5], [-0.07, 6.18, 30.41], [-0.18, 4.01, 48.63], [-2.48, 3.68, 47.8], [-0.18, 4.01, 47.12], [-2.5, 3.69, 45.29], [-0.19, 4.01, 44.53], [-2.48, 3.69, 43.79], [-0.18, 4.01, 41.99], [-2.48, 3.69, 41.24], [-0.18, 4.01, 40.49], [-2.48, 3.69, 38.68], [-0.18, 4.01, 37.93], [-2.48, 3.69, 37.18], [-0.18, 4.01, 35.38], [-2.43, 3.71, 34.59], [-0.07, 4.19, 33.9], [-2.61, 3.72, 32.03], [-0.21, 4.02, 31.51], [-2.39, 3.91, 30.56], [6.27, 7.26, 48.63], [3.96, 6.94, 47.8], [6.27, 7.27, 47.12], [3.95, 6.95, 45.29], [6.26, 7.27, 44.53], [3.97, 6.94, 43.79], [6.27, 7.27, 41.99], [3.97, 6.94, 41.24], [6.27, 7.27, 40.49], [3.97, 6.94, 38.68], [6.27, 7.27, 37.93], [3.97, 6.94, 37.18], [6.27, 7.27, 35.38], [4.02, 7.03, 34.62], [-1.93, 1.47, 33.89], [4.17, 6.82, 32.04], [-2.1, 1.58, 31.02], [3.91, 7.14, 30.59], [-1.1, 8.56, 48.63], [-3.4, 8.24, 47.8], [-1.1, 8.57, 47.12], [-3.42, 8.25, 45.29], [-1.11, 8.57, 44.53], [-3.4, 8.24, 43.79], [-1.1, 8.57, 41.99], [-3.4, 8.25, 41.24], [-1.1, 8.57, 40.49], [-3.4, 8.24, 38.68], [-1.1, 8.57, 37.93], [-3.4, 8.24, 37.18], [-1.1, 8.57, 35.38], [-3.35, 8.28, 34.56], [-1.04, 8.63, 33.89], [-3.72, 8.2, 32.19], [-0.88, 8.49, 30.85], [-3.22, 8.24, 30.78], [-2.95, 5.96, 48.63], [-5.25, 5.64, 47.8], [-2.94, 5.97, 47.12], [-5.26, 5.65, 45.29], [-2.95, 5.97, 44.53], [-5.24, 5.64, 43.79], [-2.94, 5.96, 41.99], [-5.24, 5.64, 41.24], [-2.94, 5.97, 40.49], [-5.24, 5.64, 38.68], [-2.94, 5.97, 37.93], [-5.24, 5.64, 37.18], [-2.94, 5.96, 35.38], [-5.2, 5.69, 34.75], [-2.78, 6.01, 33.91], [-5.34, 5.69, 31.89], [-3.02, 6.03, 31.6], [-5.0, 5.71, 30.41], [3.5, 9.22, 48.63], [1.2, 8.9, 47.8], [3.51, 9.22, 47.12], [1.19, 8.9, 45.29], [3.5, 9.22, 44.53], [1.2, 8.9, 43.79], [3.51, 9.22, 41.99], [1.21, 8.9, 41.24], [3.51, 9.22, 40.49], [1.2, 8.9, 38.68], [3.51, 9.22, 37.93], [1.2, 8.9, 37.18], [3.51, 9.22, 35.38], [1.23, 8.95, 34.52], [-4.71, 3.5, 33.89], [1.26, 8.76, 31.95], [-4.85, 3.48, 31.23], [1.21, 9.38, 30.57]], "largest_force_eV_per_A": 0.031}, "run_times": ["structure search with the learned potential PET-MAD and D3 (250 atoms): 613 s on 16 vCPUs (AMD EPYC).", "r²SCAN+rVV10 potentials and edges of a bulk crystal in our DFT code, 2 runs (2 to 3 atoms): 4 to 13 s each on 16 vCPUs (AMD EPYC, Intel Xeon).", "HSE06 band edges of a bulk crystal in our DFT code, 2 runs (2 to 3 atoms): 6 to 7 s each on 16 vCPUs (AMD EPYC, Intel Xeon).", "r²SCAN+rVV10 relaxation of a slab in our DFT code, 3 runs (88 to 250 atoms): 66 to 1,352 s each on 16 vCPUs (AMD EPYC).", "r²SCAN+rVV10 single point of a slab in our DFT code, 3 runs (88 to 250 atoms): 50 to 309 s each on 16 vCPUs (AMD EPYC, Intel Xeon)."]}